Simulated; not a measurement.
{"formula": "YPd2Al4", "space_group": "Pnma", "property": "orbital make-up of the electronic states", "method": {"name": "r²SCAN, with Löwdin's projections of the states", "program": "our DFT code", "known_error": "In our tests on 61 crystals, our DFT code and VASP agreed within 0.05 eV on a centre and 1 point on a share nine times in ten, but another choice of orbitals often changes a share by 10 to 60% of itself, and typically moves a centre by 0.1 eV, or by 0.3 for an early metal's d and 0.7 for a metal's p."}, "notes": ["Our DFT code projects the states on free atoms' orbitals, made orthogonal by Löwdin's method, and our own script averages over energy, so counts and shares are approximate.", "A shell's centre is the mean energy of the middle 80% of its filled states, over all its element's atoms, and its marks are the means around their 10% and 90% points. Its count includes its share of the bonds, so a formally empty shell has one too.", "Energies are from the Fermi level, and states are counted down to −12 eV, or −17 for Y 4d and Al 3p. A shell may have gaps between its marks, so its centre is a mean and needn't be a level. Weight in a distant band can pull a mark far out, and the centre too.", "Densities of states are of both spins, and are converged to about 5%, except beside narrow peaks and in dips. Those at the Fermi level are averaged over about 0.1 eV, so beside a steep edge they take in its tail.", "The rest of the states lies in shells that aren't named, such as most elements' outer s, or in no orbital, as between the atoms. Most metals' empty p shells aren't projected on, so their neighbours' counts and shares take in part of that weight.", "The d shell of Y is wide enough to take in part of the neighbours' states, so its weight in the filled states and at the Fermi level can be too high."], "values": {"filled_shells": {"Y 4d": {"electrons_per_atom": 2.3, "centre_eV": -2.4, "lower_mark_eV": -6.2, "upper_mark_eV": -0.4}, "Pd 4d": {"electrons_per_atom": 9.3, "centre_eV": -4.12, "lower_mark_eV": -5.5, "upper_mark_eV": -2.6}, "Al 3p": {"electrons_per_atom": 2.1, "centre_eV": -3.28, "lower_mark_eV": -7.0, "upper_mark_eV": -0.7}}, "states_at_the_fermi_level_per_eV_per_atom": 0.35, "mean_states_per_eV_per_atom_in_ranges_from_the_fermi_level": {"−1.5 to 0 eV": 0.44, "−0.3 to 0 eV": 0.35, "0 to 0.3 eV": 0.36, "0 to 1.5 eV": 0.27}, "shares_at_the_fermi_level_percent": {"Al 3p": 47, "Y 4d": 26, "Pd 4d": 11, "the rest": 15}, "states_at_the_fermi_level_per_eV_per_atom_of_its_element": {"Y 4d": 0.65, "Pd 4d": 0.14, "Al 3p": 0.29}}, "structure": {"cell": {"a": 17.209, "b": 4.294, "c": 6.558}, "sites": [["Y", "4c", 0.1396, 0.25, 0.0116], ["Pd", "4c", 0.2163, 0.25, 0.526], ["Pd", "4c", 0.4625, 0.25, 0.7429], ["Al", "4c", 0.0711, 0.25, 0.4925], ["Al", "4c", 0.3064, 0.25, 0.2246], ["Al", "4c", 0.3138, 0.25, 0.8213], ["Al", "4c", 0.4655, 0.25, 0.3354]], "relaxed_in": "r²SCAN", "starting_structure": "a guess, made by putting other elements into a known structure and scaling its cell"}, "ground_state": {"method": "r²SCAN", "program": "our DFT code", "energy_above_hull_meV_per_atom": 45, "magnetic_order": "none"}, "notes_on_the_results": {"notes": ["Within 1.5 eV of the Fermi level the density of states, per eV and atom and averaged over about 0.1 eV, is highest (0.57) at −1.00 eV. Within 1.5 eV of the Fermi level it is lowest (0.12) at the upper end of that range."]}, "run_times": {"this_property": ["Our DFT code, r²SCAN single point with density of states (28 atoms, 144 k-points, 600-point k-mesh for the density of states): 3.5 min on 16 vCPUs (Intel Xeon)."]}}